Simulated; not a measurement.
{"formula": "Sc3MgZn8", "space_group": "P3m1", "property": "Bader charges", "method": {"name": "r²SCAN, with Bader's analysis of the density", "program": "our DFT code", "known_error": "In our tests on over 100 crystals, our DFT code's and VASP's mean charges of an element differed by 0.01 e in the median, and by about 0.3 e at most, in perchlorates, where our DFT code's match a calculation with all the electrons."}, "notes": ["Sites are numbered by element in the order of the structure's list, and are given only where an element's atoms differ by 0.05 e or more.", "A Bader charge is not an oxidation state: in a salt it's usually smaller, and in an alloy it also counts how the atoms share the space.", "Our own script averages the atoms' charges, and gives any maximum of the density on a bond between two like atoms of a non-metal or metalloid to those atoms.", "Electrons between the atoms, as in an electride, count as an atom's unless the density has a maximum there."], "structure": {"cell": {"a": 5.191, "c": 8.429}, "sites": [["Sc", "1a", 0, 0, 0], ["Sc", "1a", 0, 0, 0.377], ["Sc", "1b", "1/3", "2/3", 0.4971], ["Mg", "1b", "1/3", "2/3", 0.8739], ["Zn", "1c", "2/3", "1/3", 0.444], ["Zn", "1c", "2/3", "1/3", 0.9404], ["Zn", "3d", 0.4966, 0.5034, 0.1892], ["Zn", "3d", 0.8374, 0.1626, 0.6873]], "relaxed_in": "r²SCAN", "starting_structure": "a guess, made by putting other elements into another crystal's structure, and relaxing or resizing it with learned potentials"}, "values": {"mean_charges_e": {"Sc": 1.45, "Mg": 1.53, "Zn": -0.73}, "charges_of_unlike_sites_e": {"Zn1": -0.74, "Zn2": -0.8, "Zn3": -0.72, "Zn4": -0.73}, "mean_basin_volumes_Å3": {"Sc": 12.4, "Mg": 6.7, "Zn": 19.1}}, "ground_state": {"method": "r²SCAN", "program": "our DFT code", "energy_above_hull_meV_per_atom": 4, "magnetic_order": "none"}, "run_times": {"this_property": ["Our DFT code, r²SCAN single point with Bader charges (12 atoms, 450 k-points): 51 s on 4 vCPUs (AMD EPYC)."]}}